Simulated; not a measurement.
{"material": "amorphous Si₇₀Ta₂₄Sc₆ oxide", "family": "silicate, aluminate and oxynitride glasses", "design": {"Al": 0, "Mg": 0, "Sr": 0, "La": 0, "Y": 0, "Sc": 6, "Ta": 24, "Ti": 0, "nitrogen": 0}, "nominal_atomic_percent": {"Si": 22.65, "Ta": 7.77, "Sc": 1.94, "O": 67.64}, "method": "One small cell of this glass, which a learned potential quenched from the melt. r²SCAN in the DFT code relaxed the atoms without spin, in a cell whose volume the potential had set, and HSE06 was run on the result. A gap lies between a cell's highest filled and lowest empty levels at Γ, so tail and defect states count. The formation energy is from the elements' crystals and O₂ and N₂ molecules, with no correction. The quench is many orders of magnitude faster than any real melt's, and the glass has no hydrogen or pores, so a deposited film may be denser or lighter. This composition may crystallise or unmix when it is really melted.", "check_against_measurements": "None of these values has been checked against measurements.", "atoms_in_the_cell": {"O": 54, "Sc": 2, "Si": 18, "Ta": 6}, "shows_crystalline_order": false, "formation_energy_ev_per_atom": -2.955, "r2scan_gap_ev": 4.106, "hse06_gap_ev": 5.276, "relaxation": {"converged": true, "steps": 10, "energy_change_ev": -0.151, "largest_force_left_ev_per_angstrom": 0.055}, "structure_from_the_learned_potential": {"cubic_cell_side_angstrom": 10.768, "positions_angstrom": {"O": [[0.898, 6.01, 0.049], [3.752, 8.855, 2.33], [1.189, 1.616, 9.363], [3.06, 9.081, 6.303], [4.157, 6.59, 7.009], [0.885, 0.041, 5.415], [10.113, 8.326, 9.707], [2.41, 7.818, 8.5], [6.759, 0.802, 9.931], [3.046, 6.189, 2.183], [7.731, 2.712, 0.601], [5.907, 5.519, 0.953], [9.708, 1.896, 4.656], [0.614, 8.334, 6.038], [7.427, 8.048, 5.929], [3.116, 3.908, 3.859], [10.339, 10.515, 3.168], [8.326, 5.553, 1.522], [1.241, 8.239, 1.536], [5.206, 9.63, 0.129], [1.362, 10.299, 7.861], [9.19, 1.96, 9.299], [8.99, 10.443, 5.607], [0.729, 5.899, 7.075], [4.331, 5.397, 9.385], [9.635, 6.597, 5.33], [7.424, 5.465, 6.149], [2.778, 4.308, 7.576], [4.774, 1.789, 4.283], [5.492, 4.346, 4.772], [3.356, 7.435, 0.176], [7.318, 1.331, 3.702], [5.399, 3.47, 2.376], [4.9, 8.831, 8.233], [8.838, 6.891, 7.839], [1.438, 6.15, 4.577], [0.786, 4.313, 2.849], [7.437, 2.913, 5.823], [9.049, 0.288, 0.553], [8.1, 3.7, 3.364], [0.206, 3.57, 8.095], [8.127, 9.373, 8.181], [7.614, 7.568, 10.051], [3.538, 0.404, 9.19], [5.505, 10.736, 2.493], [2.946, 4.071, 0.557], [1.137, 3.787, 5.567], [5.435, 4.219, 7.331], [0.019, 3.355, 0.033], [6.084, 10.255, 5.026], [6.238, 8.157, 2.009], [9.06, 8.315, 1.656], [6.208, 0.193, 7.497], [1.393, 10.037, 10.489]], "Sc": [[10.423, 9.818, 1.342], [1.265, 7.953, 10.067]], "Si": [[3.633, 8.078, 7.512], [1.662, 4.551, 4.22], [10.211, 0.311, 4.653], [8.21, 2.464, 4.438], [8.339, 6.755, 6.308], [8.198, 1.338, 10.48], [5.175, 9.377, 1.721], [0.439, 6.766, 5.733], [10.683, 2.583, 9.348], [8.742, 8.08, 8.943], [1.888, 0.178, 9.262], [6.452, 4.21, 6.063], [4.163, 5.146, 7.778], [5.879, 0.625, 3.911], [4.635, 3.354, 3.828], [1.218, 4.352, 7.106], [1.509, 9.646, 6.388], [2.742, 7.751, 1.73]], "Ta": [[7.157, 4.023, 1.754], [5.308, 10.488, 9.166], [7.693, 7.298, 1.137], [1.143, 4.496, 0.982], [7.402, 9.884, 6.426], [4.08, 5.642, 0.46]]}}, "structure_relaxed_by_dft": {"cubic_cell_side_angstrom": 10.768, "positions_angstrom": {"O": [[0.923, 6.014, 0.032], [3.749, 8.75, 2.378], [1.195, 1.605, 9.385], [3.067, 9.092, 6.314], [4.171, 6.607, 6.985], [0.879, 0.034, 5.4], [10.121, 8.341, 9.698], [2.408, 7.811, 8.49], [6.782, 0.793, 9.961], [2.888, 6.092, 2.069], [7.721, 2.717, 0.632], [5.867, 5.523, 0.969], [9.701, 1.889, 4.62], [0.611, 8.34, 6.063], [7.43, 8.042, 5.933], [3.108, 3.923, 3.892], [10.335, 10.491, 3.169], [8.279, 5.544, 1.532], [1.247, 8.25, 1.506], [5.12, 9.674, 0.153], [1.344, 10.304, 7.85], [9.206, 2.031, 9.339], [8.97, 10.465, 5.605], [0.735, 5.906, 7.09], [4.349, 5.403, 9.34], [9.64, 6.592, 5.346], [7.427, 5.459, 6.126], [2.795, 4.326, 7.537], [4.736, 1.787, 4.292], [5.497, 4.33, 4.763], [3.444, 7.427, 0.186], [7.283, 1.33, 3.688], [5.381, 3.449, 2.385], [4.894, 8.822, 8.271], [8.823, 6.874, 7.85], [1.448, 6.159, 4.607], [0.768, 4.323, 2.874], [7.441, 2.898, 5.823], [9.112, 0.324, 0.543], [8.087, 3.701, 3.385], [0.238, 3.592, 8.127], [8.145, 9.369, 8.164], [7.631, 7.601, 10.069], [3.553, 0.423, 9.118], [5.424, 10.727, 2.511], [2.968, 4.04, 0.53], [1.115, 3.794, 5.578], [5.447, 4.224, 7.314], [0.118, 3.372, 0.074], [6.087, 10.272, 5.032], [6.261, 8.2, 1.985], [9.092, 8.295, 1.646], [6.212, 0.178, 7.528], [1.454, 10.018, 10.469]], "Sc": [[10.436, 9.813, 1.339], [1.261, 7.963, 10.04]], "Si": [[3.635, 8.084, 7.515], [1.64, 4.562, 4.232], [10.207, 0.303, 4.648], [8.192, 2.439, 4.433], [8.34, 6.747, 6.311], [8.213, 1.35, 10.487], [5.126, 9.353, 1.736], [0.44, 6.776, 5.753], [10.718, 2.613, 9.387], [8.753, 8.086, 8.936], [1.898, 0.171, 9.234], [6.465, 4.198, 6.046], [4.175, 5.158, 7.735], [5.837, 0.625, 3.914], [4.615, 3.347, 3.833], [1.223, 4.364, 7.11], [1.515, 9.653, 6.385], [2.722, 7.701, 1.702]], "Ta": [[7.139, 4.016, 1.788], [5.306, 10.484, 9.167], [7.7, 7.321, 1.137], [1.215, 4.554, 1.021], [7.386, 9.874, 6.422], [4.083, 5.614, 0.403]]}}, "run_times": ["a learned potential's quench at 7 K/ps in LAMMPS, 4 melts to a run, 4 runs (399 to 402 atoms): 4,258 to 4,315 s each on 4 vCPUs (AMD EPYC).", "a learned potential's quench of 6 small cells in LAMMPS (80 atoms): 167 s on 4 vCPUs (AMD EPYC).", "r²SCAN relaxation, 6 runs (80 to 81 atoms): 61 to 147 s each on 16 vCPUs (AMD EPYC, Intel Xeon).", "r²SCAN single point, 6 runs (80 to 81 atoms): 7 to 14 s each on 16 vCPUs (AMD EPYC, Intel Xeon).", "HSE06 single point, 6 runs (80 to 81 atoms): 20 to 25 s each on 16 vCPUs (AMD EPYC, Intel Xeon)."]}